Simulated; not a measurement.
{"material": "Pbca ZnSb(010) on R-3m RbTbS₂(10-14)", "family": "junctions of semiconductors and insulators", "design": {"substrate": "RbTbS2", "film": "ZnSb", "fit": 1}, "method": "One abrupt interface between two stoichiometric slabs in vacuum, at 0 K, with the film strained to the substrate. Indices are on the axes of each space group's standard setting. Each crystal was relaxed beforehand in r²SCAN+rVV10 in VASP. The learned potential PET-MAD ranked its faces and endings, and with D3 chose the arrangement, and but for magnetic metals and some other magnets set the film's thinning and inner displacements and each slab's far face, which DFT holds as they are. r²SCAN+rVV10 in our DFT code (PAW, 480 eV, dipole correction) relaxed up to 6 Å on each side of the interface, and the same atoms of each slab alone, for up to three pairs of endings. The values are those of the pair with the highest work of separation less the cost of its two cuts, which is the potential's less what the bare slabs gain in DFT. Band edges are those of the unstrained bulk crystals in HSE06, plus any spin–orbit shift, lined up by the atoms' potentials in each slab's middle, and followed to the interface along any field there. The spin–orbit shifts of RbTbS₂ and ZnSb are from r²SCAN in VASP.", "check_against_measurements": {"summary": "The valence offsets were compared with published measurements on 103 pairs, whatever face was measured, and the conduction offsets on 40, many of them derived from measured gaps. They were 0.91 and 0.93 eV off (root mean square). Half of the valence offsets were within 0.38 eV, but 19 missed by over 1 eV, and the worst by 3.9 eV. Sorted afterwards, those with a face that is said to be made neutral by a partly filled plane, or with a warning of a field, did no better than predicting no change, and those with a gap of over 6 eV were about 1.2 eV off. The work and the dipole are unchecked. About a fifth of the library was added after this comparison: most of its magnets, ordered alloys and semimetals, every crystal of over 24 atoms, and those with Pr, Nd or a noble gas.", "properties": {"valence offset": {"bar": "missed, with a mean error in a change of 0.92 eV, against a bar of 0.35 and 1.76 for predicting no change", "least_change_taken_as_resolved": "0.95 eV"}, "conduction offset": {"bar": "missed, with a mean error in a change of 0.70 eV, against a bar of 0.35 and 1.42 for predicting no change", "least_change_taken_as_resolved": "0.95 eV"}}}, "known_limit": "Where our DFT code holds a lanthanide's 4f shell in the core, it uses pslibrary's PAW files with an added f projector. That projector was set by agreement with VASP, so a repeat in VASP isn't wholly independent. Our DFT code often warns that a k-mesh, which is shifted off Γ, lacks the crystal's symmetry. For 107 bulk crystals with that warning, the HSE06 gaps were within 0.1 eV of VASP's. Its effect on the slabs is untested.", "warnings": ["The 4f electrons of Tb are held in the core, as for a trivalent atom, by pslibrary's PAW files with an added f projector that was set by agreement with VASP.", "Nothing tests how far the two crystals would react in time, or whether this interface could be grown. Other faces, endings or oxygen contents can give very different values."], "caution": "Some of these results are doubtful; see the notes after them.", "substrate": {"formula": "RbTbS2", "space_group": "R-3m", "lattice_lengths_A": [4.062, 4.062, 22.829], "face": "(10-14)", "cells_in_the_ending": 1, "outer_planes_before_relaxing": "RbTbS, S at 0.4 Å, RbTbS at 3.1 Å", "on_the_relaxed_bare_face": "each element's outermost atom lies at a depth of 0.0 Å for Rb, 0.1 Å for S and 0.5 Å for Tb", "hse06_gap_eV": 3.12, "r2scan_rvv10_gap_without_spin_orbit_coupling_eV": 2.59, "spin_orbit_coupling_included": true, "bare_ionisation_energy_eV": 5.18, "bare_electron_affinity_eV": 2.06}, "film": {"formula": "ZnSb", "space_group": "Pbca", "lattice_lengths_A": [6.194, 7.691, 8.097], "face": "(010)", "cells_in_the_ending": 1, "outer_planes_before_relaxing": "Zn₂Sb₂, Zn₂Sb₂ at 1.5 Å", "on_the_relaxed_bare_face": "each element's outermost atom lies at a depth of 0.0 Å for Sb and 0.9 Å for Zn", "note": "The lattice lengths are the unstrained crystal's, and the bare levels the strained film's.", "hse06_gap_eV": 0.57, "r2scan_rvv10_gap_without_spin_orbit_coupling_eV": 0.43, "spin_orbit_coupling_included": true, "bare_ionisation_energy_eV": 4.49, "bare_electron_affinity_eV": 3.92}, "fit": "3 cells of ZnSb(010) on 4 of RbTbS₂(10-14), with [001] along [1-210], in 145.2 Å² and 256 atoms; the film is strained by +0.3% and −3.8% in the plane and +1.3% along its normal", "values": {"valence_offset_eV": 1.95, "conduction_offset_eV": -0.6, "work_of_separation_J_per_m2": 0.43, "shortest_distance_across_A": 2.33, "interface_dipole_eV": 1.26, "alignment": "straddling (type I), with the lower conduction edge in ZnSb and the higher valence edge in ZnSb"}, "standard_errors": {}, "definitions": {"valence_offset_eV": "The film's valence edge less the substrate's.", "conduction_offset_eV": "The film's conduction edge less the substrate's.", "work_of_separation_J_per_m2": "The energy to part the interface into two relaxed slabs, with the film still strained.", "shortest_distance_across_A": "The shortest distance between an atom of the substrate and one of the film.", "interface_dipole_eV": "How far joining raises the film's levels against the substrate's, from where a common vacuum level puts them."}, "search": ["the learned potential PET-MAD, with D3's dispersion, relaxed 32 placings, and has a work of separation of 0.46 J/m² for this one", "RbTbS₂ ends, before relaxing and in one cell of its face, in RbTbS, S at 0.4 Å, RbTbS at 3.1 Å", "ZnSb ends, before relaxing and in one cell of its face, in Zn₂Sb₂, Zn₂Sb₂ at 1.5 Å", "the potential has no spin, and was given Y in place of Tb"], "other_endings": [], "bonding": "shortest distance across 2.33 Å (Zn–S, the film's atom first); contacts within 1.17 times their covalent radii and 0.7 Å of both atoms' shortest: Zn–S 1.4 per nm² at 2.33 Å, Sb–Tb 1.4 per nm² at 3.34 Å, Sb–Rb 2.8 per nm² at 3.45–3.54 Å", "structure": {"cell_A": [[8.124, 0.0, 0.0], [0.0, 17.878, 0.0], [0.0, 0.0, 56.0]], "symbols": "S Rb Tb S S Rb Tb S S Rb Tb S S Rb Tb S S Rb Tb S S Rb Tb S S Rb Tb S S Rb Tb S S Rb Tb S S Rb Tb S S Rb Tb S S Rb Tb S S Rb Tb S S Rb Tb S S Rb Tb S S Rb Tb S S Rb Tb S S Rb Tb S S Rb Tb S S Rb Tb S S Rb Tb S S Rb Tb S S Rb Tb S S Rb Tb S S Rb Tb S S Rb Tb S S Rb Tb S S Rb Tb S Zn Zn Sb Sb Sb Sb Zn Zn Zn Zn Sb Sb Sb Sb Zn Zn Zn Zn Sb Sb Sb Sb Zn Zn Zn Zn Sb Sb Sb Sb Zn Zn Zn Zn Sb Sb Sb Sb Zn Zn Zn Zn Sb Sb Sb Sb Zn Zn Zn Zn Sb Sb Sb Sb Zn Zn Zn Zn Sb Sb Sb Sb Zn Zn Zn Zn Sb Sb Sb Sb Zn Zn Zn Zn Sb Sb Sb Sb Zn Zn Zn Zn Sb Sb Sb Sb Zn Zn Zn Zn Sb Sb Sb Sb Zn Zn Zn Zn Sb Sb Sb Sb Zn Zn Zn Zn Sb Sb Sb Sb Zn Zn Zn Zn Sb Sb Sb Sb Zn Zn Zn Zn Sb Sb Sb Sb Zn Zn Zn Zn Sb Sb Sb Sb Zn Zn Zn Zn Sb Sb Sb Sb Zn Zn", "substrate_atoms": 112, "positions_from_the_learned_potential_A": [[2.03, 0.49, 6.74], [0.01, 6.75, 6.7], [8.12, 2.21, 7.17], [2.03, 4.12, 7.16], [0.0, 2.31, 9.81], [2.03, 8.61, 9.91], [2.03, 4.22, 9.92], [4.06, 6.06, 10.13], [2.03, 4.15, 12.7], [0.0, 1.56, 12.92], [0.0, 6.03, 12.92], [2.03, 7.9, 13.14], [0.0, 6.0, 15.69], [2.03, 3.4, 15.92], [2.03, 7.87, 15.92], [4.06, 0.81, 16.14], [2.03, 7.84, 18.69], [0.0, 5.25, 18.91], [0.0, 0.78, 18.91], [2.03, 2.65, 19.13], [8.12, 0.74, 21.69], [2.04, 7.11, 22.01], [2.03, 2.59, 21.92], [4.02, 4.49, 22.11], [2.01, 2.63, 24.67], [8.09, 17.84, 25.09], [8.04, 4.42, 24.71], [1.94, 6.17, 25.48], [2.03, 9.43, 6.74], [0.01, 15.68, 6.7], [8.12, 11.15, 7.17], [2.03, 13.06, 7.16], [0.0, 11.25, 9.81], [2.03, 17.55, 9.91], [2.03, 13.16, 9.92], [4.06, 15.0, 10.13], [2.03, 13.09, 12.7], [0.0, 10.5, 12.92], [0.0, 14.96, 12.92], [2.03, 16.84, 13.14], [0.0, 14.94, 15.69], [2.03, 12.34, 15.92], [2.03, 16.81, 15.92], [4.06, 9.75, 16.14], [2.03, 16.78, 18.69], [-0.0, 14.19, 18.91], [-0.0, 9.72, 18.91], [2.03, 11.59, 19.13], [0.01, 9.67, 21.68], [2.04, 16.05, 22.0], [2.03, 11.53, 21.91], [4.05, 13.42, 22.07], [2.06, 11.56, 24.67], [0.05, 9.02, 24.95], [8.07, 13.39, 24.85], [2.13, 15.11, 25.49], [6.09, 0.49, 6.74], [4.07, 6.75, 6.7], [4.06, 2.21, 7.17], [6.09, 4.12, 7.16], [4.06, 2.31, 9.81], [6.09, 8.61, 9.91], [6.09, 4.22, 9.92], [8.12, 6.06, 10.13], [6.09, 4.15, 12.7], [4.06, 1.56, 12.92], [4.06, 6.03, 12.92], [6.09, 7.9, 13.14], [4.06, 6.0, 15.69], [6.09, 3.4, 15.92], [6.09, 7.87, 15.92], [8.12, 0.81, 16.14], [6.09, 7.84, 18.69], [4.06, 5.25, 18.91], [4.06, 0.78, 18.91], [6.09, 2.65, 19.13], [4.06, 0.73, 21.68], [6.08, 7.08, 21.84], [6.07, 2.59, 21.87], [0.01, 4.48, 22.07], [6.06, 2.59, 24.59], [4.02, 0.08, 24.95], [4.12, 4.46, 24.85], [6.11, 6.27, 24.89], [6.09, 9.43, 6.74], [4.07, 15.68, 6.7], [4.06, 11.15, 7.17], [6.09, 13.06, 7.16], [4.06, 11.25, 9.81], [6.09, 17.55, 9.91], [6.09, 13.16, 9.92], [8.12, 15.0, 10.13], [6.09, 13.09, 12.7], [4.06, 10.5, 12.92], [4.06, 14.96, 12.92], [6.09, 16.84, 13.14], [4.06, 14.94, 15.69], [6.09, 12.34, 15.92], [6.09, 16.81, 15.92], [8.12, 9.75, 16.14], [6.09, 16.78, 18.69], [4.06, 14.19, 18.91], [4.06, 9.72, 18.91], [6.09, 11.59, 19.13], [4.07, 9.68, 21.69], [6.11, 16.01, 21.84], [6.12, 11.53, 21.87], [0.04, 13.43, 22.11], [6.13, 11.53, 24.59], [4.11, 8.91, 25.08], [4.15, 13.36, 24.71], [6.08, 15.21, 24.89], [7.17, 8.98, 48.38], [5.02, 6.01, 48.37], [0.89, 10.59, 49.3], [3.18, 7.61, 49.3], [7.47, 6.36, 47.67], [4.73, 9.35, 47.68], [1.37, 8.37, 47.52], [2.71, 11.34, 47.51], [7.11, 11.2, 45.28], [5.09, 8.23, 45.29], [0.93, 9.31, 45.08], [3.16, 6.33, 45.08], [7.23, 7.59, 43.81], [4.96, 10.56, 43.79], [1.05, 5.69, 43.64], [3.04, 8.66, 43.62], [7.1, 8.66, 41.39], [5.11, 5.69, 41.37], [0.9, 10.57, 41.22], [3.16, 7.59, 41.21], [7.26, 6.32, 39.9], [4.98, 9.29, 39.91], [1.05, 8.23, 39.73], [3.05, 11.2, 39.74], [7.11, 11.2, 37.48], [5.11, 8.23, 37.49], [0.93, 9.29, 37.31], [3.2, 6.32, 37.32], [7.23, 7.59, 36.02], [4.96, 10.56, 36.0], [1.05, 5.69, 35.85], [3.04, 8.66, 35.83], [7.1, 8.66, 33.6], [5.11, 5.69, 33.58], [0.9, 10.57, 33.43], [3.16, 7.59, 33.41], [7.22, 6.31, 32.11], [4.97, 9.31, 32.15], [1.01, 8.2, 31.99], [3.03, 11.23, 31.88], [6.78, 11.31, 29.78], [5.34, 8.22, 29.77], [0.64, 9.33, 29.64], [3.31, 6.3, 29.48], [7.21, 7.67, 27.97], [4.92, 10.59, 28.07], [1.36, 6.25, 27.74], [3.09, 8.98, 28.98], [7.17, 3.02, 48.38], [5.02, 0.05, 48.37], [0.89, 4.63, 49.3], [3.18, 1.65, 49.3], [7.47, 0.4, 47.67], [4.73, 3.39, 47.68], [1.37, 2.41, 47.52], [2.71, 5.38, 47.51], [7.11, 5.24, 45.28], [5.09, 2.27, 45.29], [0.93, 3.35, 45.08], [3.16, 0.37, 45.08], [7.23, 1.63, 43.81], [4.96, 4.61, 43.79], [1.05, 17.61, 43.64], [3.04, 2.7, 43.62], [7.1, 2.7, 41.39], [5.11, 17.61, 41.37], [0.9, 4.61, 41.22], [3.16, 1.63, 41.21], [7.26, 0.37, 39.9], [4.98, 3.33, 39.91], [1.05, 2.27, 39.73], [3.05, 5.24, 39.74], [7.11, 5.24, 37.48], [5.11, 2.27, 37.49], [0.93, 3.33, 37.31], [3.2, 0.36, 37.32], [7.23, 1.63, 36.02], [4.96, 4.61, 36.0], [1.05, 17.61, 35.85], [3.04, 2.7, 35.83], [7.1, 2.7, 33.6], [5.11, 17.61, 33.58], [0.9, 4.61, 33.43], [3.16, 1.63, 33.41], [7.24, 0.37, 32.15], [4.97, 3.36, 32.16], [1.04, 2.3, 31.87], [3.01, 5.24, 31.91], [7.13, 5.5, 29.54], [5.41, 2.38, 29.78], [0.73, 3.48, 29.51], [3.44, 0.39, 29.64], [7.27, 1.66, 28.07], [5.01, 4.53, 28.04], [0.98, 0.05, 28.99], [3.11, 2.93, 28.8], [7.17, 14.94, 48.38], [5.02, 11.97, 48.37], [0.89, 16.55, 49.3], [3.18, 13.57, 49.3], [7.47, 12.32, 47.67], [4.73, 15.31, 47.68], [1.37, 14.33, 47.52], [2.71, 17.3, 47.51], [7.11, 17.16, 45.28], [5.09, 14.19, 45.29], [0.93, 15.27, 45.08], [3.16, 12.29, 45.08], [7.23, 13.55, 43.81], [4.96, 16.52, 43.79], [1.05, 11.65, 43.64], [3.04, 14.62, 43.62], [7.1, 14.62, 41.39], [5.11, 11.65, 41.37], [0.9, 16.53, 41.22], [3.16, 13.55, 41.21], [7.26, 12.28, 39.9], [4.98, 15.25, 39.91], [1.05, 14.19, 39.73], [3.05, 17.16, 39.74], [7.11, 17.16, 37.48], [5.11, 14.19, 37.49], [0.93, 15.25, 37.31], [3.2, 12.28, 37.32], [7.23, 13.55, 36.02], [4.96, 16.52, 36.0], [1.05, 11.65, 35.85], [3.04, 14.62, 35.83], [7.1, 14.62, 33.6], [5.11, 11.65, 33.58], [0.9, 16.53, 33.43], [3.16, 13.55, 33.41], [7.23, 12.31, 32.16], [4.99, 15.25, 32.11], [1.06, 14.19, 31.9], [3.06, 17.13, 32.0], [6.85, 17.16, 29.77], [5.07, 14.44, 29.54], [0.76, 15.24, 29.49], [3.34, 12.42, 29.5], [7.18, 13.47, 28.04], [4.98, 16.61, 27.97], [0.96, 11.88, 28.8], [2.72, 15.18, 27.75]], "relaxed_positions_A": [[2.03, 0.49, 6.74], [0.01, 6.75, 6.7], [8.12, 2.21, 7.17], [2.03, 4.12, 7.16], [0.0, 2.31, 9.81], [2.03, 8.61, 9.91], [2.03, 4.22, 9.92], [4.06, 6.06, 10.13], [2.03, 4.15, 12.7], [0.0, 1.56, 12.92], [0.0, 6.03, 12.92], [2.03, 7.9, 13.14], [0.0, 6.0, 15.69], [2.03, 3.4, 15.92], [2.03, 7.87, 15.92], [4.06, 0.81, 16.14], [2.03, 7.84, 18.69], [0.0, 5.25, 18.91], [0.0, 0.78, 18.91], [2.03, 2.65, 19.13], [8.11, 0.73, 21.7], [2.03, 7.11, 22.01], [2.03, 2.58, 21.92], [4.03, 4.49, 22.11], [2.01, 2.62, 24.67], [8.09, 17.84, 25.09], [8.04, 4.42, 24.73], [1.94, 6.18, 25.5], [2.03, 9.43, 6.74], [0.01, 15.68, 6.7], [8.12, 11.15, 7.17], [2.03, 13.06, 7.16], [0.0, 11.25, 9.81], [2.03, 17.55, 9.91], [2.03, 13.16, 9.92], [4.06, 15.0, 10.13], [2.03, 13.09, 12.7], [0.0, 10.5, 12.92], [0.0, 14.96, 12.92], [2.03, 16.84, 13.14], [0.0, 14.94, 15.69], [2.03, 12.34, 15.92], [2.03, 16.81, 15.92], [4.06, 9.75, 16.14], [2.03, 16.78, 18.69], [0.0, 14.19, 18.91], [0.0, 9.72, 18.91], [2.03, 11.59, 19.13], [0.01, 9.66, 21.68], [2.03, 16.05, 22.01], [2.03, 11.52, 21.92], [4.05, 13.42, 22.08], [2.05, 11.56, 24.67], [0.04, 9.01, 24.96], [8.08, 13.41, 24.84], [2.12, 15.12, 25.51], [6.09, 0.49, 6.74], [4.07, 6.75, 6.7], [4.06, 2.21, 7.17], [6.09, 4.12, 7.16], [4.06, 2.31, 9.81], [6.09, 8.61, 9.91], [6.09, 4.22, 9.92], [8.12, 6.06, 10.13], [6.09, 4.15, 12.7], [4.06, 1.56, 12.92], [4.06, 6.03, 12.92], [6.09, 7.9, 13.14], [4.06, 6.0, 15.69], [6.09, 3.4, 15.92], [6.09, 7.87, 15.92], [8.12, 0.81, 16.14], [6.09, 7.84, 18.69], [4.06, 5.25, 18.91], [4.06, 0.78, 18.91], [6.09, 2.65, 19.13], [4.06, 0.72, 21.68], [6.08, 7.08, 21.83], [6.07, 2.59, 21.88], [0.01, 4.48, 22.08], [6.05, 2.58, 24.61], [4.02, 0.07, 24.96], [4.11, 4.47, 24.84], [6.11, 6.28, 24.88], [6.09, 9.43, 6.74], [4.07, 15.68, 6.7], [4.06, 11.15, 7.17], [6.09, 13.06, 7.16], [4.06, 11.25, 9.81], [6.09, 17.55, 9.91], [6.09, 13.16, 9.92], [8.12, 15.0, 10.13], [6.09, 13.09, 12.7], [4.06, 10.5, 12.92], [4.06, 14.96, 12.92], [6.09, 16.84, 13.14], [4.06, 14.94, 15.69], [6.09, 12.34, 15.92], [6.09, 16.81, 15.92], [8.12, 9.75, 16.14], [6.09, 16.78, 18.69], [4.06, 14.19, 18.91], [4.06, 9.72, 18.91], [6.09, 11.59, 19.13], [4.07, 9.67, 21.7], [6.11, 16.02, 21.83], [6.12, 11.53, 21.88], [0.04, 13.43, 22.11], [6.14, 11.52, 24.61], [4.11, 8.91, 25.09], [4.15, 13.36, 24.73], [6.08, 15.21, 24.88], [7.17, 9.0, 48.4], [5.02, 6.03, 48.39], [0.89, 10.61, 49.32], [3.18, 7.63, 49.32], [7.47, 6.38, 47.69], [4.73, 9.37, 47.7], [1.37, 8.39, 47.54], [2.7, 11.36, 47.53], [7.11, 11.22, 45.3], [5.08, 8.25, 45.32], [0.92, 9.33, 45.1], [3.16, 6.35, 45.1], [7.23, 7.61, 43.83], [4.96, 10.58, 43.81], [1.05, 5.71, 43.66], [3.04, 8.68, 43.64], [7.1, 8.68, 41.41], [5.11, 5.71, 41.39], [0.9, 10.59, 41.24], [3.16, 7.61, 41.23], [7.26, 6.34, 39.92], [4.98, 9.31, 39.93], [1.05, 8.25, 39.75], [3.05, 11.22, 39.76], [7.11, 11.22, 37.5], [5.11, 8.25, 37.51], [0.93, 9.31, 37.33], [3.19, 6.34, 37.34], [7.23, 7.61, 36.04], [4.96, 10.58, 36.02], [1.05, 5.71, 35.87], [3.04, 8.68, 35.85], [7.1, 8.68, 33.62], [5.11, 5.71, 33.6], [0.9, 10.59, 33.45], [3.16, 7.61, 33.43], [7.22, 6.32, 32.12], [4.96, 9.31, 32.15], [1.0, 8.22, 32.02], [3.03, 11.24, 31.91], [6.8, 11.35, 29.76], [5.34, 8.22, 29.77], [0.64, 9.34, 29.64], [3.29, 6.3, 29.52], [7.21, 7.67, 28.0], [4.92, 10.6, 28.1], [1.34, 6.23, 27.75], [3.08, 8.97, 28.97], [7.17, 3.04, 48.4], [5.02, 0.07, 48.39], [0.89, 4.65, 49.32], [3.18, 1.67, 49.32], [7.47, 0.42, 47.69], [4.73, 3.41, 47.7], [1.37, 2.43, 47.54], [2.7, 5.4, 47.53], [7.11, 5.26, 45.3], [5.08, 2.29, 45.32], [0.92, 3.37, 45.1], [3.16, 0.39, 45.1], [7.23, 1.65, 43.83], [4.96, 4.63, 43.81], [1.05, 17.63, 43.66], [3.04, 2.72, 43.64], [7.1, 2.72, 41.41], [5.11, 17.63, 41.39], [0.9, 4.63, 41.24], [3.16, 1.65, 41.23], [7.26, 0.39, 39.92], [4.98, 3.35, 39.93], [1.05, 2.29, 39.75], [3.05, 5.26, 39.76], [7.11, 5.26, 37.5], [5.11, 2.29, 37.51], [0.93, 3.35, 37.33], [3.19, 0.38, 37.34], [7.23, 1.65, 36.04], [4.96, 4.63, 36.02], [1.05, 17.63, 35.87], [3.04, 2.72, 35.85], [7.1, 2.72, 33.62], [5.11, 17.63, 33.6], [0.9, 4.63, 33.45], [3.16, 1.65, 33.43], [7.24, 0.37, 32.15], [4.97, 3.36, 32.17], [1.03, 2.31, 31.9], [3.02, 5.25, 31.95], [7.12, 5.5, 29.56], [5.39, 2.4, 29.76], [0.73, 3.49, 29.5], [3.43, 0.39, 29.65], [7.27, 1.66, 28.09], [4.98, 4.58, 28.06], [0.99, 0.04, 28.97], [3.1, 2.91, 28.73], [7.17, 14.96, 48.4], [5.02, 11.99, 48.39], [0.89, 16.57, 49.32], [3.18, 13.59, 49.32], [7.47, 12.34, 47.69], [4.73, 15.33, 47.7], [1.37, 14.35, 47.54], [2.7, 17.32, 47.53], [7.11, 17.18, 45.3], [5.08, 14.21, 45.32], [0.92, 15.29, 45.1], [3.16, 12.31, 45.1], [7.23, 13.57, 43.83], [4.96, 16.54, 43.81], [1.05, 11.67, 43.66], [3.04, 14.64, 43.64], [7.1, 14.64, 41.41], [5.11, 11.67, 41.39], [0.9, 16.55, 41.24], [3.16, 13.57, 41.23], [7.26, 12.3, 39.92], [4.98, 15.27, 39.93], [1.05, 14.21, 39.75], [3.05, 17.18, 39.76], [7.11, 17.18, 37.5], [5.11, 14.21, 37.51], [0.93, 15.27, 37.33], [3.19, 12.3, 37.34], [7.23, 13.57, 36.04], [4.96, 16.54, 36.02], [1.05, 11.67, 35.87], [3.04, 14.64, 35.85], [7.1, 14.64, 33.62], [5.11, 11.67, 33.6], [0.9, 16.55, 33.45], [3.16, 13.57, 33.43], [7.23, 12.3, 32.17], [4.98, 15.25, 32.13], [1.05, 14.2, 31.94], [3.06, 17.14, 32.03], [6.86, 17.16, 29.77], [5.07, 14.44, 29.56], [0.77, 15.25, 29.51], [3.34, 12.43, 29.51], [7.21, 13.52, 28.06], [4.98, 16.61, 28.0], [0.97, 11.86, 28.73], [2.73, 15.16, 27.76]], "largest_force_eV_per_A": 0.028}, "notes_on_the_results": {"warnings": ["The comparison with measurements had no search of the whole zone, and took every spin–orbit shift from r²SCAN, so it doesn't test how the edges of ZnSb are found here."]}, "run_times": ["structure search with the learned potential PET-MAD and D3 (256 atoms): 446 s on 16 vCPUs (AMD EPYC).", "r²SCAN+rVV10 potentials and edges of a bulk crystal in our DFT code, 2 runs (4 to 16 atoms): 5 to 7 s each on 16 vCPUs (AMD EPYC).", "HSE06 band edges of a bulk crystal in our DFT code (4 atoms): 20 s on 16 vCPUs (AMD EPYC).", "HSE06 band edges of a bulk crystal in our DFT code (16 atoms): 23 s on 16 vCPUs (AMD EPYC).", "r²SCAN+rVV10 relaxation of a slab in our DFT code, 3 runs (112 to 256 atoms): 205 to 1,430 s each on 16 vCPUs (Intel Xeon).", "r²SCAN+rVV10 single point of a slab in our DFT code (256 atoms): 696 s on 60 vCPUs (Intel Xeon).", "r²SCAN+rVV10 single point of a slab in our DFT code, 2 runs (112 to 144 atoms): 195 to 313 s each on 16 vCPUs (Intel Xeon).", "HSE06 band edges of RbTbS₂, at listed points and over the zone, in our DFT code (4 atoms): 11 s on 16 vCPUs (AMD EPYC).", "HSE06 band edges of ZnSb, at listed points and over the zone, in our DFT code (16 atoms): 21 s on 16 vCPUs (AMD EPYC)."]}